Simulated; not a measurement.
{"reaction": "Rh(acac)(CO) + SiH2Cl2 → RhH(SiHCl2)(acac)(CO)", "what": "Oxidative addition in the gas: the metal inserts into the Si–H bond of SiH2Cl2.", "abbreviations": {"acac": "acetylacetonate, C5H7O2"}, "about": "One reaction of two uncharged molecules in the gas. The first is a precursor for atomic layer or chemical vapour deposition, a fragment of one or the product of its earlier exchanges, and the other a co-reactant, etchant, by-product or radical that it may meet. Such reactions run where doses overlap, and are only analogues of those on a surface. The reaction was listed by rule, so the same pair may react faster in another way, and its molecules may never have been made. Each is taken as a monomer, though some, such as BH3 and many of Al's, dimerise. Formulas show which atoms are joined, and no multiple bonds.", "method": {"program": "PySCF 2.15.1, in Gaussian basis sets with density fitting. Elements beyond Kr have scalar-relativistic core potentials, and lighter ones no relativity.", "search": "The learned potential OrbMol-v2 searched each molecule's shapes, conformers and spins. It sought the path from random guesses with the bonds half made, and by drawing the free molecules together, and followed each saddle down on both sides. Isomers of one complex are taken to interconvert freely.", "structures": "The lowest few forms of each molecule and the lowest path's saddles were relaxed in ωB97X-D3(BJ), in def2-TZVP with def2-SVP on C and H. So were that path's intermediates, and the reactants' complex and the deepest one where the potential binds them by over 34 kJ/mol, in one whole spin. That functional also gave the harmonic vibrations (by finite differences), the dipoles, the Mayer bond orders and the Hirshfeld charges, whose free atoms are spherical, spin-restricted Hartree–Fock ones.", "energies": "Single points on those structures in def2-TZVPD, with no counterpoise correction. ωB97M-V is the main method, and each molecule has the spin that is lowest in it. Open shells are unrestricted, and so is a singlet saddle, pair's complex or molecule with a partly filled d shell, where ωB97X-D3(BJ) finds that lower. Those states were tested for stability only in that functional, from which the others start. The d⁰ molecules of Cr, Ru and Os were tested too, unless a doubt says otherwise, but are taken as open shells only where all four functionals prefer that by 8 kJ/mol or more, since exact exchange favours it. Other singlet molecules are restricted and untested. r²SCAN has no exact exchange, and usually puts barriers too low. Spin–orbit coupling is left out, but for the levels of free O, OH and halogen atoms, which are from separate first-order PBE0 runs in our DFT code.", "thermal_terms": "Ideal gases at 1 bar, of rigid rotors with unscaled harmonic vibrations, each in one conformer. The entropy of modes under about 100 cm⁻¹ is damped by Grimme's formula. All the methods share these terms.", "rates": "Transition-state theory from the free reactants over each saddle, with Eckart's tunnelling. That is in series with their meeting, as hard spheres 5 Å across, and with the products' parting, by detailed balance with such a meeting (or for a single product, with its falling apart at kT/h). They're forward rates, in the limit of high pressure, with any complex in a steady state. An error of 10 kJ/mol changes one eightfold at 300 °C. The shared entropies' error can be tenfold too, and isn't in the spread."}, "known_errors": ["Against measurements on small molecules, ωB97M-V missed three of our five marks. Its reaction enthalpies are off by 7 kJ/mol on average (8%) in 27 cases with no transition metal, which passed, and by 20 (24%) in 14 with one, which missed. Its 16 rates of abstraction are off threefold on average, which passed. Its 12 other rates are off twentyfold, and their changes between like cases by 106%, which missed. The worst are its only two of transition metals: Ti(NMe2)4 with NH3 is ten million times too slow, for no known reason, and Fe(CO)4 with H2, which changes spin, 20,000 times too fast. Its 20 activation energies are off by 7 kJ/mol (42%), which missed. In that order CCSD(T), which lacks that Ti case, is off by 6%, 16%, elevenfold, eightfold and 21%. Four more cases have no calculated rate. Nearly all the rates are of silanes and germanes, and none is of Mo, W, Ru, Rh or Ir, nor of an exchange between centres, a silylation, an addition to an oxo or a transfer of O.", "In 47 random cases with a rate, most of them small, a separate search from other random starts gave one over ten times higher in 1 (2%), by 300,000 times, and over ten times lower in 2.", "DFT refines only the potential's lowest saddle for a stage, unless that fails. "], "molecules": {"Rh(acac)(CO)": {"spin": "singlet", "other_spins_over_it_kJ_mol": {"triplet": {"ωB97M-V": 34.5, "PW6B95-D3(BJ)": 41.9, "PBE0-D3(BJ)": 36.0, "r²SCAN-D4": 41.9}}, "charges_e": ["Rh +0.26"], "dipole_D": 2.96, "symmetry_number": 1}, "SiH2Cl2": {"spin": "singlet", "reacting_bonds": ["Si–H 1.47 Å, order 0.94"], "charges_e": ["Si +0.35"], "dipole_D": 1.23, "symmetry_number": 2}, "RhH(SiHCl2)(acac)(CO)": {"spin": "singlet", "reacting_bonds": ["Rh–Si 2.23 Å, order 1.01", "Rh–H 1.56 Å, order 0.74"], "charges_e": ["Rh +0.28"], "dipole_D": 4.01, "symmetry_number": 1}}, "the_parted_bond_in_the_product": "Si–H 2.03 Å, order 0.22", "reaction_enthalpy_at_298_K_kJ_mol": {"ωB97M-V": -177.5, "PW6B95-D3(BJ)": -172.0, "PBE0-D3(BJ)": -186.4, "r²SCAN-D4": -201.4, "range": "29.4 kJ/mol, 16% of their mean size", "signs": "agree"}, "of_which_zero_point_kJ_mol": 4.7, "reaction_entropy_at_298_K_J_mol_K": -175.4, "ωB97M-V_reaction_free_energy_at_1_bar_kJ_mol": {"100 °C": -111.2, "200 °C": -92.6, "300 °C": -74.1, "400 °C": -55.7}, "paths": [{"whole_spin": "singlet", "tries": 80, "path": "The lowest found. A lower one may exist.", "stages": [{"no_barrier": "On the potential the free reactants can fall together into the product with no barrier. ωB97X-D3(BJ) single points at 23 places on that approach, from +3 to -194 kJ/mol over those molecules in their lowest spins, show none over 4 kJ/mol, though one between two of them wouldn't show, and that functional and basis tend to bind more than ωB97M-V does."}], "lowest_complexes_found": [{"what": "the reactants' complex", "enthalpy_over_the_free_reactants_at_298_K_kJ_mol": {"ωB97M-V": -85.0, "PW6B95-D3(BJ)": -83.9, "PBE0-D3(BJ)": -85.4, "r²SCAN-D4": -85.1, "range": "1.5 kJ/mol, 2% of their mean size", "signs": "agree"}, "entropy_at_298_K_J_mol_K": -176.9, "parting": ["Si–H 1.47 Å, order 0.95"], "forming": ["Rh–Si 3.37 Å, order 0.00", "Rh–H 3.83 Å, order 0.00"], "other_bonds_between_the_two": ["Rh–Cl 2.35 Å, order 0.49", "O–Si 2.25 Å, order 0.22"], "charge_on_the_first_reactants_atoms_e": 0.0}]}], "rates": {"no_saddle": "The methods enter only by the reaction's free energy, so their agreement says nothing of the rate's error.", "°C": [100, 200, 300, 400], "log10_rate_constant_cm3_per_molecule_and_s": {"hard spheres": [-9.6, -9.5, -9.5, -9.5]}, "ωB97M-V_log10_chance_per_collision": [0.0, 0.0, 0.0, 0.0], "ωB97M-V_limited_at_300_°C_by": "the reactants' meeting, so this is only a ceiling, and the need to line up can make the real rate far lower"}, "doubts": ["A single product has to lose its energy in collisions, so at a reactor's low pressure the rate can be far lower, or the product may fall apart in another way."], "run_times": ["search over shapes, conformers and spins, with the learned potential OrbMol-v2, 3 runs (5 to 22 atoms): 13 to 135 s each on 4 vCPUs (Intel Xeon).", "ωB97X-D3(BJ) relaxations and vibrations, and single points in four functionals, in PySCF (17 atoms): 3,216 s on 8 vCPUs (AMD EPYC).", "ωB97X-D3(BJ) relaxations and vibrations, and single points in four functionals, in PySCF (5 atoms): 66 s on 4 vCPUs (AMD EPYC).", "ωB97X-D3(BJ) relaxations and vibrations, and single points in four functionals, in PySCF (22 atoms): 4,152 s on 16 vCPUs (AMD EPYC).", "search for a reaction's path, with the learned potential OrbMol-v2 (22 atoms): 730 s on 16 vCPUs (AMD EPYC).", "ωB97X-D3(BJ) single points along a path, in PySCF (22 atoms): 1,668 s on 16 vCPUs (AMD EPYC).", "ωB97X-D3(BJ) relaxation of a complex, its vibrations, and single points in four functionals, in PySCF (22 atoms): 3,805 s on 16 vCPUs (Intel Xeon)."]}